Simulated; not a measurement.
{"film": "amorphous Sn–Zn oxide (Sn:Zn = 1:2)", "defect": "one H in an oxygen vacancy", "series": "Single H atoms in oxygen vacancies in amorphous Sn–Zn oxide (Sn:Zn = 1:2), from site to site", "method": "Plane-wave PAW DFT in our DFT code, at the one k-point (¼, ¼, ¼) and at the film's own fixed lattice. r²SCAN found the structures, with the middle of a smooth cutoff at 330 eV in the searches and then at 540 eV. HSE06, DD-PBE0 and HISS are single points at those structures, at 510 eV. DD-PBE0 has 1/ε∞ = 0.269 of exact exchange, by the film's calculated ε∞, and HISS is a double range-separated hybrid. An even number of electrons was relaxed without spin, and then tested for a lower magnetic state in r²SCAN, but in the hybrids only at saddles with a narrow gap. \"HSE06, relaxed\" is no single point, but has each structure converged again in HSE06. At each charge DFT relaxed starting structures about the site, and for a full shell that stayed there a learned potential proposed more. The lowest form at the site was taken, which needn't be the lowest in the cell. Where hops were searched, it then settled, step by step, into any lower minimum that it reaches with its electrons kept, either over less than 0.2 eV or, if that minimum is no hop away, by a way no higher than its lowest hop. Values are for the settled form unless they say otherwise. Only forms with the H on metal were searched, and a hydroxyl beside trapped electrons may lie lower, as one did by 1.1 eV in r²SCAN in a cell of amorphous SnO₂. Further electrons count as the defect's if a metal within 4.2 Å of the H has a good share of them, so their trap may be a new bond beside it. Some starts at −1 moved metals, an O or the H by 1 to 3 Å to make room for one, and how fast such a form arises is unknown. The learned potential followed up only the first round of those starts, and only where that gave a new or lower form. A hop moves an O or H by over 1.5 Å to another site, or changes what an H is bonded to. It keeps any trapped electrons at every minimum and saddle on its way, and in r²SCAN has a barrier back of at least 0.15 eV. Its barrier is r²SCAN's highest saddle over the start, with no zero-point energy or correction for images. Where it has several, those within 0.1 eV of that one were tested too, and some lower ones, as where its prefactor is large. Its rate adds the waiting time over any of them that lengthens the wait by a quarter or more in some method. An untested one may still be the slowest. A rate is along that one way, and counts no time in any minimum but the start. A hop's end may fall further. A single hop may be undone, so these aren't the activation energies of diffusion. Climbing-image nudged elastic bands (NEBs) ran towards the likeliest neighbouring minima. A saddle was sought at each hump, and any that converged was relaxed down both sides, until saddles, or NEBs with no hump, joined the two ends, or a few rounds had run. The lowest hops found are given, with each sort of end in turn. Rates are from harmonic transition-state theory with quantum modes and no thermal expansion, times Skodje and Truhlar's tunnelling factor for a parabolic barrier. A prefactor is one saddle's rate divided by exp(−barrier/kT), so it includes the zero-point energy, which the barrier leaves out. Every method's rate has r²SCAN's prefactor, in which any other mode within 15 cm⁻¹ of zero counts as 15. The modes are the whole cell's, at the lower cutoff. Structures and charges are r²SCAN's. A metal counts as bonded to O and to H within 2.6 and 2.35 Å for Sn and 2.5 and 2.25 Å for Zn. A bond to O is broken or made if it passes that by 0.15 Å on both sides. Coordinates are in Å from the O, the vacant site, the H or the middle of two H.", "film's_making": "The film is modelled by 6 cubic and periodic cells of 154 atoms, with no surface and no hydrogen of their own. They're fully oxidised (Sn at +4, Zn at +2), so no cation dopes them, and they have no carriers. A learned potential cooled each from a melt, at 30 K/ps from 1,900 to 700 K, at no pressure. Its cations began mixed at random, and cells so small can't show whether they would separate. 1 more of this film's cells was dropped for beginning to crystallise. r²SCAN relaxed the cells to zero pressure, though a cube keeps a shear stress, mostly of 1 to 2 GPa, and aged them: it put a vacancy (neutral, and +2) or a proton at each O, or a hydride beside each metal atom, relaxed, undid that and relaxed again, and kept forms that were over 0.04 eV lower with no O–O or metal–metal bond. A wider search can still find lower ones. A sputtered or ALD film isn't made so, and its structure may differ.", "known_errors": "A random sample of defects was repeated, across some tens of amorphous oxides of In or Sn with various other cations. At the same structures, 55 r²SCAN barriers differed in VASP by 0.04 eV (root mean square; 5% of their mean). Against the RPA at the same structures, 227 barriers differed by 14% of their mean in r²SCAN, 8% in HSE06, 7% in DD-PBE0 and 18% in HISS (root mean squares). On average r²SCAN's were 7% lower, and HISS's 7% higher. The following tests are of the same methods in amorphous In–Ga–Zn oxides, and not in this film. At 34 sites r²SCAN's search was repeated with twice the effort and another seed. Of their 50 lowest barriers, 37 stayed within 0.05 eV. The rest moved by a median of 24%, and three several-fold, mostly as the defect began in another form. At the full cutoff and with opposite finite differences, 12 hops' r²SCAN prefactors moved by 0.08 of a decade (root mean square; 20%), but the harmonic approximation itself wasn't tested. Converged again in cells eight times as large, in r²SCAN at the lower cutoff, 61 barriers moved by 0.10 eV (root mean square; 12% of their mean), and most where the defect rearranges the film widely. Nine more had saddles whose filled level lay over r²SCAN's conduction edge or within 0.3 eV of it, and at least four of those ionised. Even with their electrons kept at the defect, the nine fell by 25% on average (17% in HSE06 at those structures), and two by over 75%.", "lab_check": "Nothing that this method gives for defects in this film has been checked against measurements. Against six measured amorphous oxides with Sn or Mg, HSE06's gaps were on average 31% too narrow, and HISS's and DD-PBE0's 12 and 15% off (root mean squares). What follows is of the same method in oxides of In, Ga and Zn alone. We found no measured barrier or rate that is known to be this defect's, so these values are unchecked. Models of films' anneals and transistors' drift that were built on like calculations have missed their tests against measurements.", "cell": {"atoms": "Sn22 Zn44 O88", "side_Å": 12.42, "film's_density_g/cm³": 5.98}, "site": "cell 6, site 82 (Sn2Zn2), an O that was chosen at random, apart from its cell's others", "charges": [{"charge": "+1", "start": {"vacant_O_site_in_the_perfect_film": {"its_metals_(and_how_many_O_each_has)": "Sn at 2.02 Å (6 O), Zn at 2.04 Å (4 O), Zn at 2.06 Å (4 O), Sn at 2.13 Å (6 O)", "Bader_charge_e": -1.3, "electron's_potential_energy_over_the_mean_at_O_eV": -0.42}, "hydrogen_is": "H on metal", "hydrogen": [{"nearest_O_Å": 2.637, "its_metals": "Zn at 1.69 Å (3 O), Sn at 1.86 Å (5 O)", "Bader_charge_e": -0.44}]}, "search": "36 relaxations at neighbouring places, 27 NEBs and 29 saddles", "hops": [{"hop": "from H on metal to a hydroxyl", "saddles_on_the_way": 1, "H_moves_Å": [1.47], "film's_change": {"furthest_move": "Zn by 0.29 Å"}, "saddle": {"its_unstable_mode_moves_most": "H", "hydrogen": [{"nearest_O_Å": 1.421, "next_O_Å": 2.53, "between_those_O_Å": 2.78, "nearest_O's_metals": "Zn at 2.05 Å (4 O), Sn at 2.13 Å (6 O), Sn at 2.14 Å (6 O)", "its_metals": "Zn at 1.96 Å (3 O), Sn at 2.11 Å (5 O)", "Bader_charge_e": -0.02}], "atoms_within_3.5_Å_of_the_moving_H_xyz": "H 0.00 0.00 0.00; O -1.04 0.41 0.88; Zn 0.90 -1.67 -0.48; Sn 1.26 1.23 -1.17; Zn -0.30 -0.76 2.38; O -0.68 2.03 -1.35; O 1.12 2.37 0.64; O 0.61 -2.21 1.43; Sn -1.03 2.53 0.60; O -1.85 -2.16 0.07; Sn -2.87 -0.42 0.19; O -2.56 -0.31 -1.83; O 2.87 -1.57 -0.68; O 1.46 0.35 -3.02; Zn -1.41 -2.43 -1.90; O 0.69 0.48 3.39", "imaginary_wavenumber_cm⁻¹": 1278}, "end": {"hydrogen_is": "a hydroxyl", "hydrogen": [{"nearest_O_Å": 0.989, "next_O_Å": 2.56, "between_those_O_Å": 2.85, "nearest_O's_metals": "Zn at 2.19 Å (4 O), Sn at 2.19 Å (6 O), Sn at 2.22 Å (6 O)", "Bader_charge_e": 0.52}], "trapped_electrons": {"of_the_highest_filled_level": "Sn with 5 O has 15% (and gains 0.76 e), Zn with 3 O has 13% (and gains 0.30 e)", "closest_of_those_metals": "Sn–Zn at 2.88 Å, against 3.51 in the perfect film"}}, "end_over_the_start_eV": {"r²SCAN": 0.26, "HSE06": 0.22, "DD-PBE0": 0.25, "HISS": 0.45, "HSE06, relaxed": 0.21}, "barrier_eV": {"r²SCAN": 0.91, "HSE06": 0.96, "DD-PBE0": 1.0, "HISS": 1.24, "HSE06, relaxed": 0.96}, "barrier's_range_across_methods": {"eV": 0.34, "percent_of_their_mean": 33}, "zero-point_change_eV": -0.09, "rates": {"100 °C": {"prefactor_THz": 410.0, "log10_of_the_rate_per_second": {"r²SCAN": 2.4, "HSE06": 1.6, "DD-PBE0": 1.1, "HISS": -2.2, "HSE06, relaxed": 1.6}, "range_in_decades": 4.5, "H's_rate_over_D's": 4.1}, "250 °C": {"prefactor_THz": 110.0, "log10_of_the_rate_per_second": {"r²SCAN": 5.3, "HSE06": 4.8, "DD-PBE0": 4.4, "HISS": 2.1, "HSE06, relaxed": 4.8}, "range_in_decades": 3.2, "H's_rate_over_D's": 2.3}, "400 °C": {"prefactor_THz": 70.0, "log10_of_the_rate_per_second": {"r²SCAN": 7.1, "HSE06": 6.6, "DD-PBE0": 6.4, "HISS": 4.5, "HSE06, relaxed": 6.6}, "range_in_decades": 2.5, "H's_rate_over_D's": 1.9}}}, {"hop": "from H on metal to a hydroxyl", "saddles_on_the_way": 1, "H_moves_Å": [2.97], "film's_change": {"furthest_move": "Sn by 0.41 Å"}, "saddle": {"its_unstable_mode_moves_most": "H", "hydrogen": [{"nearest_O_Å": 1.391, "next_O_Å": 2.57, "between_those_O_Å": 2.99, "nearest_O's_metals": "Sn at 2.12 Å (5 O), Sn at 2.25 Å (6 O), Sn at 2.42 Å (6 O)", "its_metals": "Sn at 1.97 Å (5 O), Sn at 2.32 Å (5 O)", "Bader_charge_e": 0.02}], "atoms_within_3.5_Å_of_the_moving_H_xyz": "H 0.00 0.00 0.00; O -0.42 1.32 -0.16; Sn 1.69 -1.00 -0.14; Sn -0.12 0.77 -2.18; O 2.16 0.68 1.22; O -0.84 -0.37 2.51; O 1.84 0.25 -1.97; Zn -1.80 -1.57 1.40; O -2.79 -0.39 0.19; Sn 1.23 2.54 1.12; Sn 1.06 -0.14 2.87; O 1.55 -2.00 1.79; Sn -2.65 1.59 -0.24; O 1.30 -2.37 -1.75; O -0.93 -3.10 0.48; O -2.15 1.15 -2.19; Zn -0.40 -3.08 -1.42", "imaginary_wavenumber_cm⁻¹": 1351}, "end": {"hydrogen_is": "a hydroxyl", "hydrogen": [{"nearest_O_Å": 0.999, "next_O_Å": 1.75, "between_those_O_Å": 2.74, "nearest_O's_metals": "Sn at 2.28 Å (6 O), Sn at 2.29 Å (6 O), Sn at 2.54 Å (5 O)", "Bader_charge_e": 0.61}], "trapped_electrons": {"of_the_highest_filled_level": "Sn with 5 O has 21% (and gains 0.86 e), Zn with 3 O has 13% (and gains 0.25 e)", "closest_of_those_metals": "Sn–Zn at 2.79 Å, against 3.51 in the perfect film"}}, "end_over_the_start_eV": {"r²SCAN": -0.34, "HSE06": -0.44, "DD-PBE0": -0.42, "HISS": -0.29, "HSE06, relaxed": -0.43}, "barrier_eV": {"r²SCAN": 1.41, "HSE06": 1.46, "DD-PBE0": 1.5, "HISS": 1.73, "HSE06, relaxed": 1.46}, "barrier's_range_across_methods": {"eV": 0.32, "percent_of_their_mean": 21}, "zero-point_change_eV": -0.07, "rates": {"100 °C": {"prefactor_THz": 310.0, "log10_of_the_rate_per_second": {"r²SCAN": -4.6, "HSE06": -5.2, "DD-PBE0": -5.7, "HISS": -8.9, "HSE06, relaxed": -5.3}, "range_in_decades": 4.3, "H's_rate_over_D's": 4.9}, "250 °C": {"prefactor_THz": 82.0, "log10_of_the_rate_per_second": {"r²SCAN": 0.3, "HSE06": -0.2, "DD-PBE0": -0.5, "HISS": -2.8, "HSE06, relaxed": -0.2}, "range_in_decades": 3.1, "H's_rate_over_D's": 2.4}, "400 °C": {"prefactor_THz": 52.0, "log10_of_the_rate_per_second": {"r²SCAN": 3.1, "HSE06": 2.8, "DD-PBE0": 2.5, "HISS": 0.7, "HSE06, relaxed": 2.7}, "range_in_decades": 2.4, "H's_rate_over_D's": 1.9}}}, {"hop": "H moves among the metals", "saddles_on_the_way": 1, "H_moves_Å": [4.17], "film's_change": {"furthest_move": "O by 0.50 Å", "bonds_broken": "1 Zn–O"}, "saddle": {"its_unstable_mode_moves_most": "H", "hydrogen": [{"nearest_O_Å": 2.002, "its_metals": "Sn at 1.66 Å (4 O), Zn at 2.00 Å (3 O)", "Bader_charge_e": -0.26}], "atoms_within_3.5_Å_of_the_moving_H_xyz": "H 0.00 0.00 0.00; Sn 0.95 1.27 0.49; Zn -1.52 -0.81 -1.01; O -0.08 -0.29 -1.98; O -2.00 -0.79 0.90; O 0.53 0.39 2.41; Zn -0.48 -1.62 1.91; Zn 1.22 -1.61 -1.88; O 0.73 2.42 -1.25; O 0.86 -2.68 0.94; O 2.91 1.24 0.50; Zn 0.61 1.03 -3.18; O 2.86 -1.61 -1.04; Zn -2.87 0.74 1.85", "imaginary_wavenumber_cm⁻¹": 323}, "end": {"hydrogen_is": "H on metal", "hydrogen": [{"nearest_O_Å": 2.225, "its_metals": "Sn at 1.72 Å (5 O), Zn at 1.93 Å (4 O)", "Bader_charge_e": -0.35}]}, "end_over_the_start_eV": {"r²SCAN": 1.82, "HSE06": 1.86, "DD-PBE0": 1.88, "HISS": 1.98, "HSE06, relaxed": 1.86}, "barrier_eV": {"r²SCAN": 2.06, "HSE06": 2.04, "DD-PBE0": 2.04, "HISS": 2.02, "HSE06, relaxed": 2.03}, "barrier's_range_across_methods": {"eV": 0.05, "percent_of_their_mean": 2}, "zero-point_change_eV": 0.02, "rates": {"100 °C": {"prefactor_THz": 14.0, "log10_of_the_rate_per_second": {"r²SCAN": -14.7, "HSE06": -14.5, "DD-PBE0": -14.5, "HISS": -14.1, "HSE06, relaxed": -14.3}, "range_in_decades": 0.6, "H's_rate_over_D's": 1.3}, "250 °C": {"prefactor_THz": 18.0, "log10_of_the_rate_per_second": {"r²SCAN": -6.6, "HSE06": -6.4, "DD-PBE0": -6.4, "HISS": -6.2, "HSE06, relaxed": -6.3}, "range_in_decades": 0.4, "H's_rate_over_D's": 1.3}, "400 °C": {"prefactor_THz": 21.0, "log10_of_the_rate_per_second": {"r²SCAN": -2.1, "HSE06": -2.0, "DD-PBE0": -2.0, "HISS": -1.8, "HSE06, relaxed": -1.9}, "range_in_decades": 0.3, "H's_rate_over_D's": 1.3}}, "notes": ["In HISS there is little or no barrier back, so the end wouldn't last."]}]}], "note_on_the_runs": "A run of rough relaxations has up to four, with the time of all and the steps of the longest.", "run_times": ["rough r²SCAN relaxations of a search, in our DFT code, 9 runs (154 atoms): 407 to 2,166 s each on 4 vCPUs (AMD EPYC, Intel Xeon).", "rough r²SCAN bands, with their saddles and descents, in our DFT code, 27 runs (154 atoms): 305 to 4,994 s each on 4 vCPUs (AMD EPYC, Intel Xeon).", "r²SCAN saddle search and single point, in our DFT code, 3 runs (154 atoms): 236 to 315 s each on 8 vCPUs (AMD EPYC).", "single points in HSE06, DD-PBE0, HISS, with the search for lower states, in our DFT code, 6 runs (154 atoms): 36 to 49 s each on one H100.", "HSE06 saddle search and single point, in our DFT code, 3 runs (154 atoms): 30 to 40 s each on one H100.", "r²SCAN relaxation and single point, in our DFT code, 3 runs (154 atoms): 202 to 455 s each on 8 vCPUs (AMD EPYC, Intel Xeon).", "HSE06 relaxation and single point, in our DFT code, 3 runs (154 atoms): 22 to 32 s each on one H100.", "the whole cell's rough r²SCAN force constants, by finite differences, in our DFT code, 4 runs (154 atoms): 144 to 170 s each on one H100."]}